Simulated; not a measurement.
{"formula": "Ba7Ti(BO3)6", "space_group": "R-3", "property": "orbital make-up of the electronic states", "method": {"name": "r²SCAN, with Löwdin's projections of the states", "program": "our DFT code", "known_error": "In our tests on 61 crystals, our DFT code and VASP agreed within 0.05 eV on a centre and 1 point on a share nine times in ten, but another choice of orbitals often changes a share by 10 to 60% of itself, and typically moves a centre by 0.1 eV, or by 0.3 for an early metal's d and 0.7 for a metal's p."}, "notes": ["Our DFT code projects the states on free atoms' orbitals, made orthogonal by Löwdin's method, and our own script averages over energy, so counts and shares are approximate.", "A shell's centre is the mean energy of the middle 80% of its filled states, over all its element's atoms, and its marks are the means around their 10% and 90% points. Its count includes its share of the bonds, so a formally empty shell has one too.", "What a shell has below the lowest energy that is counted, as in the 2s bands of N, O and F, is left out, so its count can be short.", "Energies are from the valence-band top, and states are counted down to −12 eV, or −17 for Ba 5p. A shell may have gaps between its marks, so its centre is a mean and needn't be a level. Weight in a distant band can pull a mark far out, and the centre too.", "The shares of the highest filled and the lowest empty state are means over any states that are degenerate with them. Those within 0.3 eV can differ, since a flatter band nearby can outweigh that state.", "The rest of the states lies in shells that aren't named, such as most elements' outer s, or in no orbital, as between the atoms. Most metals' empty p shells aren't projected on, so their neighbours' counts and shares take in part of that weight.", "The empty d shell of Ba is projected on for the shares, and not for the counts.", "The d shell of Ba is wide enough to take in part of the neighbours' states, so its weight in the filled states can be too high.", "These states are calculated without spin–orbit coupling, which would split Ba 5p.", "The remaining notes are on the crystal's structure and ground state.", "In a wide-gap oxide of Ti, V, Nb, Ta, Mo or W, the gap in r²SCAN is typically 0 to 15% below the measured edge of absorption, by our tests."], "values": {"filled_shells": {"Ba 5p": {"electrons_per_atom": 5.9, "centre_eV": -10.45, "lower_mark_eV": -10.7, "upper_mark_eV": -9.1}, "Ti 3d": {"electrons_per_atom": 2.0, "centre_eV": -3.82, "lower_mark_eV": -6.1, "upper_mark_eV": -1.4}, "B 2p": {"electrons_per_atom": 1.1, "centre_eV": -3.9, "lower_mark_eV": -6.0, "upper_mark_eV": -2.7}, "O 2p": {"electrons_per_atom": 5.1, "centre_eV": -2.34, "lower_mark_eV": -5.3, "upper_mark_eV": -0.4}}, "shares_within_0.3_eV_of_the_valence_band_top_percent": {"O 2p": 93, "Ba 5d": 3, "Ti 3d": 1, "the rest": 3}, "shares_within_0.3_eV_of_the_conduction_band_bottom_percent": {"Ti 3d": 80, "O 2p": 14, "Ba 5d": 2, "B 2p": 2, "the rest": 2}, "shares_of_the_highest_filled_state_percent": {"O 2p": 95, "Ba 5d": 2, "the rest": 3}, "shares_of_the_lowest_empty_state_percent": {"Ti 3d": 83, "O 2p": 11, "Ba 5d": 3, "B 2p": 1, "the rest": 3}}, "structure": {"cell": {"a": 13.055, "c": 9.579}, "sites": [["Ba", "3a", 0, 0, 0], ["Ba", "18f", 0.0403, 0.4707, 0.3031], ["Ti", "3b", 0, 0, 0.5], ["B", "18f", 0.0595, 0.1908, 0.2521], ["O", "18f", 0.0079, 0.2544, 0.2098], ["O", "18f", 0.0362, 0.1411, 0.388], ["O", "18f", 0.0386, 0.8633, 0.1707]], "relaxed_in": "r²SCAN", "starting_structure": "a guess, made by putting other elements into another crystal's structure, and relaxing or resizing it with learned potentials"}, "ground_state": {"method": "r²SCAN", "program": "our DFT code", "energy_above_hull_meV_per_atom": 0, "magnetic_order": "none"}, "notes_on_the_results": {"notes": ["The highest energy at which Ba 5p holds most of the states is −9.89 eV, and the next band begins 3.30 eV above that."]}, "run_times": {"this_property": ["Our DFT code, r²SCAN single point with density of states, 2 runs (32 atoms, 4×4×4 k-mesh, 8×8×8 k-mesh for the density of states): 48 to 58 s each on 16 vCPUs (AMD EPYC).", "Of these, the runs added for the analysis of the shells (methods run: r²SCAN) used 13 vCPU-minutes.", "Of these, the runs added for the analysis of the band edges (methods run: r²SCAN) used 15 vCPU-minutes.", "A calculation may also rest on runs that weren't added for it."]}}